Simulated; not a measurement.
{"formula": "K3Rh2Cl9", "space_group": "P6_3/mmc", "property": "orbital make-up of the electronic states", "method": {"name": "r²SCAN+rVV10, with Löwdin's projections of the states", "program": "our DFT code", "known_error": "In our tests on 61 crystals, our DFT code and VASP agreed within 0.05 eV on a centre and 1 point on a share nine times in ten, but another choice of orbitals often changes a share by 10 to 60% of itself, and typically moves a centre by 0.1 eV, or by 0.3 for an early metal's d and 0.7 for a metal's p."}, "notes": ["Our DFT code projects the states on free atoms' orbitals, made orthogonal by Löwdin's method, and our own script averages over energy, so counts and shares are approximate.", "A shell's centre is the mean energy of the middle 80% of its filled states, over all its element's atoms, and its marks are the means around their 10% and 90% points. Its count includes its share of the bonds, so a formally empty shell has one too.", "Energies are from the valence-band top, and states are counted down to −12 eV, or −17 for K 3p and Cl 3p. A shell may have gaps between its marks, so its centre is a mean and needn't be a level. Weight in a distant band can pull a mark far out, and the centre too.", "The shares of the highest filled and the lowest empty state are means over any states that are degenerate with them. Those within 0.3 eV can differ, since a flatter band nearby can outweigh that state.", "The rest of the states lies in shells that aren't named, such as most elements' outer s, or in no orbital, as between the atoms. Most metals' empty p shells aren't projected on, so their neighbours' counts and shares take in part of that weight.", "The remaining notes are on the crystal's structure and ground state.", "In our tests on compounds of Rh, Ir, Pd, Pt or Au with oxygen or a halogen, the gap in r²SCAN+rVV10 was typically 30 to 50% narrower than HSE06's, which may itself be too wide."], "structure": {"cell": {"a": 6.757, "c": 17.454}, "sites": [["K", "2b", 0, 0, 0.25], ["K", "4f", "1/3", "2/3", 0.0635], ["Rh", "4f", "1/3", "2/3", 0.6629], ["Cl", "6h", 0.5075, 0.015, 0.25], ["Cl", "12k", 0.1714, 0.3428, 0.5884]], "relaxed_in": "r²SCAN+rVV10", "starting_structure": "a guess, made by putting other elements into another crystal's structure, and relaxing or resizing it with learned potentials"}, "values": {"filled_shells": {"K 3p": {"electrons_per_atom": 6.0, "centre_eV": -12.4, "lower_mark_eV": -12.5, "upper_mark_eV": -12.3}, "Rh 4d": {"electrons_per_atom": 7.6, "centre_eV": -2.19, "lower_mark_eV": -4.8, "upper_mark_eV": -0.1}, "Cl 3p": {"electrons_per_atom": 5.4, "centre_eV": -2.7, "lower_mark_eV": -4.8, "upper_mark_eV": -0.8}}, "shares_within_0.3_eV_of_the_valence_band_top_percent": {"Rh 4d": 60, "Cl 3p": 39, "the rest": 1}, "shares_within_0.3_eV_of_the_conduction_band_bottom_percent": {"Rh 4d": 52, "Cl 3p": 41, "the rest": 7}, "shares_of_the_highest_filled_state_percent": {"Rh 4d": 65, "Cl 3p": 34, "the rest": 1}, "shares_of_the_lowest_empty_state_percent": {"Rh 4d": 53, "Cl 3p": 39, "the rest": 8}}, "ground_state": {"method": "r²SCAN+rVV10", "program": "our DFT code", "energy_above_hull_meV_per_atom": 2, "magnetic_order": "none"}, "notes_on_the_results": {"notes": ["The highest energy at which K 3p holds most of the states is −12.27 eV, and the next band begins 6.45 eV above that.", "The remaining notes are on the crystal's structure and ground state.", "The crystal's relaxation began in space group P6_3/m with 28 atoms in the primitive cell, and ended within 0.03 Å of the higher symmetry of space group P6_3/mmc."]}, "run_times": {"this_property": ["Our DFT code, r²SCAN+rVV10 single point with density of states (28 atoms, 75 k-points, 400-point k-mesh for the density of states): 79 s on 16 vCPUs (Intel Xeon)."]}}